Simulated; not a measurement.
{"series": "Core-level shifts of the host's atoms around a guest on a site of W next to a vacancy of S in bulk 2H-WS₂", "what_changes": "the guest and the charge, and with them at times the shape or the kind of site", "about": "These values are gathered from the members' own records, and the series may have further members that aren't given here. A pair of members is compared in the methods that have both. The methods disagree on it if two put it in opposite orders, each by more than any stated margin, and it's otherwise too close to tell if one is within that margin. Signs are counted likewise. A percentage is null where the mean size is within the margin. Agreement between methods doesn't show that they're right.", "quantities": [{"quantity": "the S 2p shift of any S that is bonded to H, or else of the defect's own S, or else of the one whose bonds it changes most, or if our count of bonds finds none, of the one within 5.5 Å that has the largest initial-state shift, against its own site in the perfect crystal (or, if it's on none, the mean of the sites), in eV", "methods_and_checks": ["Each is a ΔSCF shift in VASP, with a whole core hole, on r²SCAN's structure in a cell of 120 sites, and is positive for a higher binding energy. A small v is a vacancy. This method missed its lab check: r²SCAN's shifts of hosts' atoms were a mean 56% off those measured for the same bonds at surfaces, at interfaces and in films, mostly too large at charged defects and too small at neutral ones, and its shifts of guests were 89% off. That of Si–H in silicon had the wrong sign, and no metal's line was checked. In our tests on a few gas molecules, the frozen core of this PAW file for S made S 2p shifts about 6% larger than all-electron ΔSCF's in PySCF."], "members": [{"member": "Mo_W–v_S(0)", "note": "The S is on or near a site of its own, 2.4 Å from the nearest part of the defect, and has 2 W at 2.36 Å and 1 Mo at 2.37 Å.", "r²SCAN": -0.13, "HSE06": -0.12, "PBEsol": -0.13}, {"member": "Nb_W–v_S(-1)", "note": "The S is on or near a site of its own, 2.4 Å from the nearest part of the defect, and has 2 W at 2.37 Å and 1 Nb at 2.42 Å.", "r²SCAN": -0.85, "HSE06": -0.86, "PBEsol": -0.81}, {"member": "Ta_W–v_S(-1)", "note": "The S is on or near a site of its own, 2.4 Å from the nearest part of the defect, and has 2 W at 2.38 Å and 1 Ta at 2.41 Å.", "r²SCAN": -0.82, "HSE06": -0.84, "PBEsol": -0.79}], "agreement": {"margin": 0.1, "all methods": {"on_each_member's_sign": {"agree": 3, "disagree": 0}, "on_each_pair's_order": {"agree": 2, "disagree": 0, "too_close_to_tell": 1}}, "HSE06 against r²SCAN": {"on_each_member's_sign": {"agree": 3, "disagree": 0}, "on_each_pair's_order": {"agree": 2, "disagree": 0, "too_close_to_tell": 1}, "mean_difference": -0.00667, "mean_absolute_difference_as_percent_of_the_mean_size": 2.2, "mean_absolute_difference_in_changes_between_members_as_percent_of_their_mean_size": 4.2}, "PBEsol against r²SCAN": {"on_each_member's_sign": {"agree": 3, "disagree": 0}, "on_each_pair's_order": {"agree": 2, "disagree": 0, "too_close_to_tell": 1}, "mean_difference": 0.0233, "mean_absolute_difference_as_percent_of_the_mean_size": 3.9, "mean_absolute_difference_in_changes_between_members_as_percent_of_their_mean_size": 5.6}}}, {"quantity": "the W 4f shift of the defect's own W, or else of the one whose bonds it changes most, or if our count of bonds finds none, of the one within 5.5 Å that has the largest initial-state shift, against its own site in the perfect crystal (or, if it's on none, the mean of the sites), in eV", "methods_and_checks": ["Each is a ΔSCF shift in VASP, with a whole core hole, on r²SCAN's structure in a cell of 120 sites, and is positive for a higher binding energy. A small v is a vacancy. This method missed its lab check: r²SCAN's shifts of hosts' atoms were a mean 56% off those measured for the same bonds at surfaces, at interfaces and in films, mostly too large at charged defects and too small at neutral ones, and its shifts of guests were 89% off. That of Si–H in silicon had the wrong sign, and no metal's line was checked."], "members": [{"member": "Mo_W–v_S(0)", "note": "The W is on or near a site of its own, 2.4 Å from the nearest part of the defect, and has 5 S at 2.36 to 2.40 Å and 1 Mo at 3.03 Å.", "r²SCAN": -0.09, "HSE06": -0.06, "PBEsol": -0.09}, {"member": "Nb_W–v_S(-1)", "note": "The W is on or near a site of its own, 2.4 Å from the nearest part of the defect, and has 5 S at 2.37 to 2.40 Å and 1 Nb at 3.05 Å.", "r²SCAN": -0.69, "HSE06": -0.7, "PBEsol": -0.66}, {"member": "Ta_W–v_S(-1)", "note": "The W is on or near a site of its own, 2.4 Å from the nearest part of the defect, and has 5 S at 2.38 to 2.40 Å and 1 Ta at 3.04 Å.", "r²SCAN": -0.69, "HSE06": -0.7, "PBEsol": -0.66}], "agreement": {"margin": 0.1, "all methods": {"on_each_member's_sign": {"agree": 2, "disagree": 0, "too_close_to_tell": 1}, "on_each_pair's_order": {"agree": 2, "disagree": 0, "too_close_to_tell": 1}}, "HSE06 against r²SCAN": {"on_each_member's_sign": {"agree": 2, "disagree": 0, "too_close_to_tell": 1}, "on_each_pair's_order": {"agree": 2, "disagree": 0, "too_close_to_tell": 1}, "mean_difference": 0.00333, "mean_absolute_difference_as_percent_of_the_mean_size": 3.4, "mean_absolute_difference_in_changes_between_members_as_percent_of_their_mean_size": 6.7}, "PBEsol against r²SCAN": {"on_each_member's_sign": {"agree": 2, "disagree": 0, "too_close_to_tell": 1}, "on_each_pair's_order": {"agree": 2, "disagree": 0, "too_close_to_tell": 1}, "mean_difference": 0.02, "mean_absolute_difference_as_percent_of_the_mean_size": 4.1, "mean_absolute_difference_in_changes_between_members_as_percent_of_their_mean_size": 5.0}}}]}